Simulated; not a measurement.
{"material": "Pbcm TlF(100) on Pnna GeAsSe(001)", "family": "junctions of semiconductors and insulators", "design": {"substrate": "GeAsSe", "film": "TlF", "fit": 1}, "method": "One abrupt interface between two stoichiometric slabs in vacuum, at 0 K, with the film strained to the substrate. Indices are on the axes of each space group's standard setting. Each crystal was relaxed beforehand in r²SCAN+rVV10 in VASP. The learned potential PET-MAD ranked its faces and endings, and with D3 chose the arrangement, and but for magnetic metals and some other magnets set the film's thinning and inner displacements and each slab's far face, which DFT holds as they are. r²SCAN+rVV10 in our DFT code (PAW, 480 eV, dipole correction) relaxed up to 6 Å on each side of the interface, and the same atoms of each slab alone, for up to three pairs of endings. The values are those of the pair with the highest work of separation less the cost of its two cuts, which is the potential's less what the bare slabs gain in DFT. Band edges are those of the unstrained bulk crystals in HSE06, plus any spin–orbit shift from r²SCAN in VASP, lined up by the atoms' potentials in each slab's middle, and followed to the interface along any field there.", "check_against_measurements": {"summary": "The valence offsets were compared with published measurements on 103 pairs, whatever face was measured, and the conduction offsets on 40, many of them derived from measured gaps. They were 0.91 and 0.93 eV off (root mean square). Half of the valence offsets were within 0.38 eV, but 19 missed by over 1 eV, and the worst by 3.9 eV. Sorted afterwards, those with a face that is said to be made neutral by a partly filled plane, or with a warning of a field, did no better than predicting no change, and those with a gap of over 6 eV were about 1.2 eV off. The work and the dipole are unchecked. About a fifth of the library was added after this comparison: most of its magnets, ordered alloys and semimetals, every crystal of over 24 atoms, and those with Pr, Nd or a noble gas.", "properties": {"valence offset": {"bar": "missed, with a mean error in a change of 0.92 eV, against a bar of 0.35 and 1.76 for predicting no change", "least_change_taken_as_resolved": "0.95 eV"}, "conduction offset": {"bar": "missed, with a mean error in a change of 0.70 eV, against a bar of 0.35 and 1.42 for predicting no change", "least_change_taken_as_resolved": "0.95 eV"}}}, "warnings": ["Nothing tests how far the two crystals would react in time, or whether this interface could be grown. Other faces, endings or oxygen contents can give very different values."], "substrate": {"formula": "GeAsSe", "space_group": "Pnna", "lattice_lengths_A": [5.091, 10.189, 11.843], "face": "(001)", "cells_in_the_ending": 1, "outer_planes_before_relaxing": "As₂Se₂, Ge₃ at 1.6 Å, Ge at 1.8 Å", "on_the_relaxed_bare_face": "each element's outermost atom lies at a depth of 0.0 Å for Se, 0.3 Å for As and 1.5 Å for Ge", "hse06_gap_eV": 2.28, "r2scan_rvv10_gap_without_spin_orbit_coupling_eV": 1.83, "spin_orbit_coupling_included": true, "bare_ionisation_energy_eV": 6.04, "bare_electron_affinity_eV": 3.76}, "film": {"formula": "TlF", "space_group": "Pbcm", "lattice_lengths_A": [6.046, 5.356, 5.044], "face": "(100)", "cells_in_the_ending": 1, "outer_planes_before_relaxing": "Tl₂, F₂ at 0.8 Å, F₂ at 2.4 Å", "on_the_relaxed_bare_face": "each element's outermost atom lies at a depth of 0.0 Å for Tl and 0.8 Å for F", "note": "The lattice lengths are the unstrained crystal's, and the bare levels the strained film's.", "hse06_gap_eV": 3.49, "r2scan_rvv10_gap_without_spin_orbit_coupling_eV": 3.12, "spin_orbit_coupling_included": true, "bare_ionisation_energy_eV": 6.17, "bare_electron_affinity_eV": 2.67}, "fit": "2 cells of TlF(100) on 1 of GeAsSe(001), with [001] along [100], in 51.9 Å² and 96 atoms; the film is strained by +0.9% and −4.9% in the plane and +2.0% along its normal", "values": {"valence_offset_eV": -0.18, "conduction_offset_eV": 1.04, "work_of_separation_J_per_m2": 0.32, "shortest_distance_across_A": 3.66, "interface_dipole_eV": -0.05, "alignment": "straddling (type I), with the lower conduction edge in GeAsSe and the higher valence edge in GeAsSe"}, "standard_errors": {}, "definitions": {"valence_offset_eV": "The film's valence edge less the substrate's.", "conduction_offset_eV": "The film's conduction edge less the substrate's.", "work_of_separation_J_per_m2": "The energy to part the interface into two relaxed slabs, with the film still strained.", "shortest_distance_across_A": "The shortest distance between an atom of the substrate and one of the film.", "interface_dipole_eV": "How far joining raises the film's levels against the substrate's, from where a common vacuum level puts them."}, "search": ["the learned potential PET-MAD, with D3's dispersion, relaxed 32 placings, and has a work of separation of 0.28 J/m² for this one", "GeAsSe ends, before relaxing and in one cell of its face, in As₂Se₂, Ge₃ at 1.6 Å, Ge at 1.8 Å", "TlF ends, before relaxing and in one cell of its face, in Tl₂, F₂ at 0.8 Å, F₂ at 2.4 Å"], "other_endings": [], "bonding": "shortest distance across 3.66 Å (Tl–Se, the film's atom first); contacts within 1.17 times their covalent radii and 0.7 Å of both atoms' shortest: none", "structure": {"cell_A": [[5.091, 0.0, 0.0], [0.0, 10.189, 0.0], [0.0, 0.0, 53.76]], "symbols": "Se Se As As Ge Ge Ge Ge As As Se Se Se Se As As Ge Ge Ge Ge As As Se Se Se Se As As Ge Ge Ge Ge As As Se Se Se Se As As Ge Ge Ge Ge As As Se Se Tl Tl F F F F Tl Tl Tl Tl F F F F Tl Tl Tl Tl F F F F Tl Tl Tl Tl F F F F Tl Tl Tl Tl F F F F Tl Tl Tl Tl F F F F Tl Tl", "substrate_atoms": 48, "positions_from_the_learned_potential_A": [[4.74, 1.58, 6.98], [2.9, 8.61, 6.98], [0.4, 5.96, 7.26], [2.15, 4.23, 7.26], [3.82, 10.19, 8.47], [1.52, 7.64, 8.66], [1.03, 2.56, 8.66], [3.82, 5.1, 8.86], [0.41, 9.31, 10.06], [2.15, 0.88, 10.06], [4.72, 3.49, 10.34], [2.92, 6.7, 10.34], [0.36, 6.69, 12.96], [2.18, 3.5, 12.96], [4.69, 0.87, 13.2], [2.95, 9.32, 13.2], [1.27, 5.09, 14.45], [3.6, 2.55, 14.62], [4.04, 7.64, 14.62], [1.27, 0.0, 14.8], [4.69, 4.22, 16.05], [2.95, 5.97, 16.05], [0.36, 8.6, 16.28], [2.18, 1.59, 16.28], [4.73, 1.59, 18.88], [2.91, 8.6, 18.88], [0.4, 5.97, 19.12], [2.15, 4.22, 19.12], [3.82, 0.0, 20.37], [1.5, 7.64, 20.54], [1.05, 2.55, 20.54], [3.82, 5.09, 20.72], [0.4, 9.32, 21.97], [2.15, 0.87, 21.97], [4.73, 3.5, 22.2], [2.91, 6.69, 22.2], [0.37, 6.68, 24.83], [2.19, 3.51, 24.84], [4.7, 0.88, 25.08], [2.95, 9.32, 25.07], [1.28, 5.1, 26.32], [3.6, 2.56, 26.49], [4.05, 7.64, 26.49], [1.28, 0.0, 26.67], [4.7, 4.23, 27.91], [2.95, 5.97, 27.91], [0.36, 8.61, 28.16], [2.21, 1.58, 28.17], [2.57, 1.28, 46.78], [0.02, 3.76, 46.78], [2.57, 9.02, 45.97], [0.02, 1.12, 45.98], [0.03, 3.67, 44.34], [2.59, 1.38, 44.34], [0.03, 1.21, 43.54], [2.58, 8.92, 43.53], [2.57, 1.31, 40.56], [0.03, 3.72, 40.56], [2.57, 9.13, 39.76], [0.03, 1.0, 39.76], [0.02, 3.54, 38.12], [2.57, 1.49, 38.13], [0.03, 1.17, 37.33], [2.57, 8.95, 37.33], [2.55, 1.29, 34.35], [0.02, 3.75, 34.36], [2.62, 9.04, 33.6], [5.06, 1.11, 33.6], [0.05, 3.67, 31.95], [2.51, 1.39, 31.95], [5.07, 1.21, 31.12], [2.6, 8.94, 31.11], [2.57, 6.38, 46.78], [0.02, 8.85, 46.78], [2.57, 3.92, 45.97], [0.02, 6.21, 45.98], [0.03, 8.76, 44.34], [2.59, 6.47, 44.34], [0.03, 6.3, 43.54], [2.58, 3.82, 43.53], [2.57, 6.4, 40.56], [0.03, 8.81, 40.56], [2.57, 4.03, 39.76], [0.03, 6.09, 39.76], [0.02, 8.64, 38.12], [2.57, 6.58, 38.13], [0.03, 6.27, 37.33], [2.57, 3.86, 37.33], [2.56, 6.4, 34.36], [0.04, 8.85, 34.35], [2.59, 3.95, 33.6], [5.09, 6.2, 33.6], [0.08, 8.76, 31.95], [2.55, 6.48, 31.95], [0.02, 6.3, 31.15], [2.56, 3.84, 31.14]], "relaxed_positions_A": [[4.74, 1.58, 6.98], [2.9, 8.61, 6.98], [0.4, 5.96, 7.26], [2.15, 4.23, 7.26], [3.82, 10.19, 8.47], [1.52, 7.64, 8.66], [1.03, 2.56, 8.66], [3.82, 5.1, 8.86], [0.41, 9.31, 10.06], [2.15, 0.88, 10.06], [4.72, 3.49, 10.34], [2.92, 6.7, 10.34], [0.36, 6.69, 12.96], [2.18, 3.5, 12.96], [4.69, 0.87, 13.2], [2.95, 9.32, 13.2], [1.27, 5.09, 14.45], [3.6, 2.55, 14.62], [4.04, 7.64, 14.62], [1.27, 0.0, 14.8], [4.69, 4.22, 16.05], [2.95, 5.97, 16.05], [0.36, 8.6, 16.28], [2.18, 1.59, 16.28], [4.73, 1.59, 18.88], [2.91, 8.6, 18.88], [0.4, 5.97, 19.12], [2.15, 4.22, 19.12], [3.82, 0.0, 20.37], [1.5, 7.64, 20.54], [1.05, 2.55, 20.54], [3.82, 5.09, 20.72], [0.4, 9.32, 21.97], [2.15, 0.87, 21.97], [4.73, 3.5, 22.2], [2.91, 6.69, 22.2], [0.37, 6.69, 24.86], [2.19, 3.5, 24.86], [4.7, 0.87, 25.11], [2.95, 9.32, 25.11], [1.28, 5.1, 26.34], [3.61, 2.56, 26.52], [4.05, 7.64, 26.53], [1.28, 0.0, 26.71], [4.7, 4.23, 27.95], [2.95, 5.97, 27.95], [0.36, 8.6, 28.2], [2.21, 1.59, 28.19], [2.56, 1.29, 46.73], [0.02, 3.77, 46.73], [2.56, 9.03, 45.93], [0.02, 1.13, 45.93], [0.03, 3.68, 44.29], [2.58, 1.39, 44.29], [0.03, 1.22, 43.49], [2.57, 8.93, 43.48], [2.57, 1.32, 40.51], [0.03, 3.73, 40.51], [2.57, 9.14, 39.72], [0.03, 1.01, 39.72], [0.02, 3.56, 38.08], [2.57, 1.5, 38.08], [0.02, 1.18, 37.28], [2.57, 8.96, 37.28], [2.55, 1.28, 34.33], [0.02, 3.76, 34.33], [2.61, 9.02, 33.53], [5.07, 1.13, 33.53], [0.03, 3.69, 31.91], [2.52, 1.38, 31.91], [5.08, 1.22, 31.08], [2.6, 8.93, 31.08], [2.56, 6.39, 46.73], [0.02, 8.86, 46.73], [2.56, 3.93, 45.93], [0.02, 6.22, 45.93], [0.03, 8.77, 44.29], [2.58, 6.48, 44.29], [0.03, 6.31, 43.49], [2.57, 3.84, 43.48], [2.57, 6.41, 40.51], [0.03, 8.82, 40.51], [2.57, 4.04, 39.72], [0.03, 6.1, 39.72], [0.02, 8.65, 38.08], [2.57, 6.59, 38.08], [0.02, 6.28, 37.28], [2.57, 3.87, 37.28], [2.57, 6.39, 34.33], [0.04, 8.86, 34.33], [2.58, 3.93, 33.53], [5.11, 6.22, 33.53], [0.07, 8.77, 31.91], [2.56, 6.46, 31.91], [0.04, 6.32, 31.11], [2.55, 3.84, 31.11]], "largest_force_eV_per_A": 0.045}, "run_times": ["structure search with the learned potential PET-MAD and D3 (96 atoms): 176 s on 16 vCPUs (AMD EPYC).", "r²SCAN+rVV10 potentials and edges of a bulk crystal in our DFT code, 2 runs (8 to 24 atoms): 4 to 32 s each on 16 vCPUs (AMD EPYC, Intel Xeon).", "HSE06 band edges of a bulk crystal in our DFT code (24 atoms): 33 s on 60 vCPUs (Intel Xeon).", "HSE06 band edges of a bulk crystal in our DFT code (8 atoms): 8 s on 16 vCPUs (AMD EPYC).", "r²SCAN+rVV10 relaxation of a slab in our DFT code, 3 runs (48 to 96 atoms): 51 to 247 s each on 16 vCPUs (AMD EPYC, Intel Xeon).", "r²SCAN+rVV10 single point of a slab in our DFT code, 3 runs (48 to 96 atoms): 11 to 84 s each on 16 vCPUs (AMD EPYC)."]}